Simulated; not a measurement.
{"film": "amorphous InGaZnO₄ of low density (5.53 g/cm³)", "defect": "one H in an oxygen vacancy", "series": "Single H atoms in oxygen vacancies in amorphous InGaZnO₄ of low density (5.53 g/cm³), from site to site", "method": "Plane-wave PAW DFT in our DFT code, at the one k-point (¼, ¼, ¼) and at the film's own fixed lattice. r²SCAN found the structures, with the middle of a smooth cutoff at 330 eV in the searches and then at 540 eV. HSE06, DD-PBE0 and HISS are single points at those structures, at 510 eV. DD-PBE0 has 1/ε∞ = 0.292 of exact exchange, by the film's calculated ε∞, and HISS is a double range-separated hybrid. An even number of electrons was relaxed without spin, and then tested for a lower magnetic state in r²SCAN, but in the hybrids only at saddles with a narrow gap. \"HSE06, relaxed\" is no single point, but has each structure converged again in HSE06. At each charge DFT relaxed starting structures about the site, and for a full shell that stayed there a learned potential proposed more. The lowest form at the site was taken, which needn't be the lowest in the cell. Where hops were searched, it then settled, step by step, into any lower minimum that it reaches with its electrons kept, either over less than 0.2 eV or, if that minimum is no hop away, by a way no higher than its lowest hop. Values are for the settled form unless they say otherwise. Only forms with the H on metal were searched, and a hydroxyl beside trapped electrons may lie lower. Further electrons count as the defect's if a metal within 4.2 Å of the H has a good share of them, so their trap may be a new bond beside it. Some starts at −1 moved metals or an O by 1 to 3 Å to make room for one, and how fast such a form arises is unknown. The learned potential followed up only the first round of those starts, and only where that gave a new or lower form. A hop moves an O or H by over 1.5 Å to another site, or changes what an H is bonded to. It keeps any trapped electrons at every minimum and saddle on its way, and in r²SCAN has a barrier back of at least 0.15 eV. Its barrier is r²SCAN's highest saddle over the start, with no zero-point energy or correction for images. Where it has several, those within 0.1 eV of that one were tested too, and some lower ones, as where its prefactor is large. Its rate adds the waiting time over any of them that lengthens the wait by a quarter or more in some method. An untested one may still be the slowest. A rate is along that one way, and counts no time in any minimum but the start. A hop's end may fall further. A single hop may be undone, so these aren't the activation energies of diffusion. Climbing-image nudged elastic bands (NEBs) ran towards the likeliest neighbouring minima. A saddle was sought at each hump, and any that converged was relaxed down both sides, until saddles, or NEBs with no hump, joined the two ends, or a few rounds had run. The lowest hops found are given, with each sort of end in turn. Rates are from harmonic transition-state theory with quantum modes and no thermal expansion, times Skodje and Truhlar's tunnelling factor for a parabolic barrier. A prefactor is one saddle's rate divided by exp(−barrier/kT), so it includes the zero-point energy, which the barrier leaves out. Every method's rate has r²SCAN's prefactor, in which any other mode within 15 cm⁻¹ of zero counts as 15. The modes are the whole cell's, at the lower cutoff. Structures and charges are r²SCAN's. In, Ga and Zn count as bonded to O within 2.65, 2.35 and 2.5 Å, and to H within 2.45, 2.2 and 2.25. A bond to O is broken or made if it passes that by 0.15 Å on both sides. Coordinates are in Å from the O, the vacant site, the H or the middle of two H.", "film's_making": "The film is modelled by 8 cubic, periodic and stoichiometric cells of 168 atoms, with no surface and no hydrogen of their own. A learned potential cooled each from a melt, at 10 K/ps from 1,900 to 700 K, in a swollen box that it then released, which left it less dense, with wider voids. r²SCAN relaxed the cells to zero pressure, though a cube keeps a shear stress of about 1 GPa, and aged them: it put a vacancy (neutral, and +2) or a proton at each O, or a hydride beside each metal atom, relaxed, undid that and relaxed again, and kept any form that was over 0.04 eV lower with no O–O or metal–metal bond. A wider search can still find lower ones. A sputtered or ALD film isn't made so, and its structure may differ.", "known_errors": "At 34 sites r²SCAN's search was repeated with twice the effort and another seed. Of their 50 lowest barriers, 37 stayed within 0.05 eV. The rest moved by a median of 24%, and three several-fold, mostly as the defect began in another form. At the full cutoff and with opposite finite differences, 12 hops' r²SCAN prefactors moved by 0.08 of a decade (root mean square; 20%), but the harmonic approximation itself wasn't tested. Converged again in cells eight times as large, in r²SCAN at the lower cutoff, 61 barriers moved by 0.10 eV (root mean square; 12% of their mean), and most where the defect rearranges the film widely. Nine more had saddles whose filled level lay over r²SCAN's conduction edge or within 0.3 eV of it, and at least four of those ionised. Even with their electrons kept at the defect, the nine fell by 25% on average (17% in HSE06 at those structures), and two by over 75%. At the same structures, 31 r²SCAN barriers differed in VASP by 0.05 eV (root mean square; 6%). Against the RPA at the same structures, 36 barriers of defects with H were on average 12% lower in r²SCAN, and 7 to 8% in HSE06 and DD-PBE0, while HISS's scattered by 12%. For 24 of bare vacancies, the root mean square difference was 5% in HSE06 and DD-PBE0, 10% in r²SCAN and 14% in HISS.", "lab_check": "We found no measured barrier or rate that is known to be this defect's, so these values are unchecked. Models of films' anneals and transistors' drift that were built on like calculations have missed their tests against measurements.", "cell": {"atoms": "In24 Ga24 Zn24 O96", "side_Å": 13.13, "film's_density_g/cm³": 5.53}, "site": "cell 3, site 116 (GaZn2), an O that was chosen at random, apart from its cell's others", "charges": [{"charge": "+1", "start": {"vacant_O_site_in_the_perfect_film": {"its_metals_(and_how_many_O_each_has)": "Ga at 1.85 Å (4 O), Zn at 1.87 Å (3 O), Zn at 1.97 Å (4 O)", "Bader_charge_e": -1.27, "electron's_potential_energy_over_the_mean_at_O_eV": 0.5}, "hydrogen_is": "H on metal", "hydrogen": [{"nearest_O_Å": 2.483, "its_metals": "Ga at 1.63 Å (3 O), Zn at 1.76 Å (4 O)", "Bader_charge_e": -0.45}]}, "search": "36 relaxations at neighbouring places, 19 NEBs and 25 saddles", "hops": [{"hop": "H moves among the metals", "saddles_on_the_way": 1, "H_moves_Å": [2.12], "film's_change": {"furthest_move": "Zn by 1.56 Å", "move_over_0.5_Å": "2 Zn and 3 O", "bonds_broken": "3 Zn–O", "bonds_made": "1 Zn–O"}, "saddle": {"its_unstable_mode_moves_most": "Zn", "hydrogen": [{"nearest_O_Å": 2.924, "its_metals": "Zn at 1.58 Å (3 O)", "Bader_charge_e": -0.39}], "atoms_within_3.5_Å_of_the_moving_H_xyz": "H 0.00 0.00 0.00; Zn 1.52 0.42 0.04; Zn -0.50 2.11 -1.23; O 1.85 1.95 1.15; O -0.36 1.13 -2.72; O 2.50 0.73 -1.64; O 2.72 -1.59 0.05; Zn 1.38 -3.01 0.12; O -0.53 0.00 3.39", "imaginary_wavenumber_cm⁻¹": 164}, "end": {"hydrogen_is": "H on metal", "hydrogen": [{"nearest_O_Å": 2.83, "its_metals": "Zn at 1.68 Å (2 O), Zn at 1.74 Å (3 O)", "Bader_charge_e": -0.41}]}, "end_over_the_start_eV": {"r²SCAN": 0.77, "HSE06": 0.77, "DD-PBE0": 0.82, "HISS": 0.94, "HSE06, relaxed": 0.76}, "barrier_eV": {"r²SCAN": 1.0, "HSE06": 1.04, "DD-PBE0": 1.09, "HISS": 1.19, "HSE06, relaxed": 1.04}, "barrier's_range_across_methods": {"eV": 0.18, "percent_of_their_mean": 17}, "zero-point_change_eV": -0.07, "rates": {"100 °C": {"prefactor_THz": 79.0, "log10_of_the_rate_per_second": {"r²SCAN": 0.3, "HSE06": -0.1, "DD-PBE0": -0.8, "HISS": -2.1, "HSE06, relaxed": -0.1}, "range_in_decades": 2.5, "H's_rate_over_D's": 1.4}, "250 °C": {"prefactor_THz": 61.0, "log10_of_the_rate_per_second": {"r²SCAN": 4.1, "HSE06": 3.8, "DD-PBE0": 3.3, "HISS": 2.3, "HSE06, relaxed": 3.8}, "range_in_decades": 1.8, "H's_rate_over_D's": 1.3}, "400 °C": {"prefactor_THz": 54.0, "log10_of_the_rate_per_second": {"r²SCAN": 6.2, "HSE06": 6.0, "DD-PBE0": 5.6, "HISS": 4.8, "HSE06, relaxed": 6.0}, "range_in_decades": 1.4, "H's_rate_over_D's": 1.2}}}, {"hop": "H moves among the metals", "saddles_on_the_way": 1, "H_moves_Å": [3.16], "film's_change": {"furthest_move": "O by 1.56 Å", "move_over_0.5_Å": "5 O and 1 Ga", "bonds_broken": "1 In–O and 1 Zn–O", "bonds_made": "1 In–O, 1 Ga–O and 1 Zn–O"}, "saddle": {"its_unstable_mode_moves_most": "H", "hydrogen": [{"nearest_O_Å": 2.628, "its_metals": "In at 1.85 Å (4 O)", "Bader_charge_e": -0.44}], "atoms_within_3.5_Å_of_the_moving_H_xyz": "H 0.00 0.00 0.00; In -1.17 1.35 0.46; Ga 1.83 -0.98 1.27; O 0.45 -0.96 2.40; Zn -1.34 -1.53 1.73; O -1.40 1.00 2.51; O -2.87 0.91 -0.62; O -0.22 3.09 -0.09; O 2.25 1.63 -1.63; Ga 1.03 2.98 -1.42", "imaginary_wavenumber_cm⁻¹": 98}, "end": {"hydrogen_is": "H on metal", "hydrogen": [{"nearest_O_Å": 2.597, "its_metals": "In at 1.84 Å (4 O), Zn at 1.89 Å (4 O)", "Bader_charge_e": -0.42}]}, "end_over_the_start_eV": {"r²SCAN": 0.76, "HSE06": 0.9, "DD-PBE0": 0.93, "HISS": 1.09, "HSE06, relaxed": 0.9}, "barrier_eV": {"r²SCAN": 1.2, "HSE06": 1.3, "DD-PBE0": 1.32, "HISS": 1.44, "HSE06, relaxed": 1.29}, "barrier's_range_across_methods": {"eV": 0.24, "percent_of_their_mean": 19}, "zero-point_change_eV": -0.08, "rates": {"100 °C": {"prefactor_THz": 96.0, "log10_of_the_rate_per_second": {"r²SCAN": -2.2, "HSE06": -3.5, "DD-PBE0": -3.8, "HISS": -5.5, "HSE06, relaxed": -3.4}, "range_in_decades": 3.3, "H's_rate_over_D's": 1.5}, "250 °C": {"prefactor_THz": 61.0, "log10_of_the_rate_per_second": {"r²SCAN": 2.3, "HSE06": 1.3, "DD-PBE0": 1.1, "HISS": -0.1, "HSE06, relaxed": 1.4}, "range_in_decades": 2.3, "H's_rate_over_D's": 1.3}, "400 °C": {"prefactor_THz": 50.0, "log10_of_the_rate_per_second": {"r²SCAN": 4.7, "HSE06": 4.0, "DD-PBE0": 3.8, "HISS": 2.9, "HSE06, relaxed": 4.0}, "range_in_decades": 1.8, "H's_rate_over_D's": 1.2}}}, {"hop": "from H on metal to a hydroxyl", "saddles_on_the_way": 1, "H_moves_Å": [2.36], "film's_change": {"furthest_move": "Zn by 0.72 Å", "move_over_0.5_Å": "1 Zn and 2 O", "bonds_broken": "2 Zn–O", "bonds_made": "1 Zn–O"}, "saddle": {"its_unstable_mode_moves_most": "H", "hydrogen": [{"nearest_O_Å": 1.339, "next_O_Å": 2.76, "between_those_O_Å": 3.85, "nearest_O's_metals": "Ga at 1.87 Å (4 O), Zn at 2.06 Å (4 O), In at 2.25 Å (6 O)", "its_metals": "Zn at 1.80 Å (4 O), Ga at 1.84 Å (3 O)", "Bader_charge_e": 0.01}], "atoms_within_3.5_Å_of_the_moving_H_xyz": "H 0.00 0.00 0.00; O 0.22 1.11 -0.72; Zn 1.01 -0.70 -1.32; Ga -0.15 -1.30 1.29; Ga -0.97 2.52 -0.43; O -1.98 -0.98 1.66; O 1.20 -0.57 2.42; O 2.88 0.11 -0.50; Ga 2.74 -0.35 1.38; In 2.10 2.30 -0.42; O -2.16 2.47 0.93; O 2.46 1.67 1.70; O 1.17 -0.36 -3.24; O 1.40 -2.71 -1.67", "imaginary_wavenumber_cm⁻¹": 1295}, "end": {"hydrogen_is": "a hydroxyl", "hydrogen": [{"nearest_O_Å": 0.996, "next_O_Å": 1.77, "between_those_O_Å": 2.74, "nearest_O's_metals": "Ga at 1.91 Å (4 O), Zn at 2.20 Å (3 O), In at 2.32 Å (6 O)", "Bader_charge_e": 0.6}], "trapped_electrons": {"of_the_highest_filled_level": "Zn with 3 O has 25% (and gains 0.52 e), Ga with 3 O has 18% (and gains 0.59 e)", "closest_of_those_metals": "Zn–Ga at 2.47 Å, against 3.03 in the perfect film"}}, "end_over_the_start_eV": {"r²SCAN": 0.41, "HSE06": 0.39, "DD-PBE0": 0.45, "HISS": 0.59, "HSE06, relaxed": 0.38}, "barrier_eV": {"r²SCAN": 1.27, "HSE06": 1.36, "DD-PBE0": 1.44, "HISS": 1.66, "HSE06, relaxed": 1.36}, "barrier's_range_across_methods": {"eV": 0.4, "percent_of_their_mean": 28}, "zero-point_change_eV": -0.11, "rates": {"100 °C": {"prefactor_THz": 710.0, "log10_of_the_rate_per_second": {"r²SCAN": -2.3, "HSE06": -3.5, "DD-PBE0": -4.6, "HISS": -7.6, "HSE06, relaxed": -3.5}, "range_in_decades": 5.3, "H's_rate_over_D's": 4.4}, "250 °C": {"prefactor_THz": 180.0, "log10_of_the_rate_per_second": {"r²SCAN": 2.0, "HSE06": 1.1, "DD-PBE0": 0.4, "HISS": -1.8, "HSE06, relaxed": 1.1}, "range_in_decades": 3.8, "H's_rate_over_D's": 2.3}, "400 °C": {"prefactor_THz": 110.0, "log10_of_the_rate_per_second": {"r²SCAN": 4.5, "HSE06": 3.8, "DD-PBE0": 3.3, "HISS": 1.6, "HSE06, relaxed": 3.8}, "range_in_decades": 3.0, "H's_rate_over_D's": 1.9}}}]}], "note_on_the_runs": "A run of rough relaxations has up to four, with the time of all and the steps of the longest.", "run_times": ["rough r²SCAN relaxations of a search, in our DFT code, 9 runs (168 atoms): 377 to 513 s each on 8 vCPUs (AMD EPYC).", "rough r²SCAN bands, with their saddles and descents, in our DFT code, 19 runs (168 atoms): 142 to 1,882 s each on 8 vCPUs (AMD EPYC).", "r²SCAN saddle search and single point, in our DFT code, 3 runs (168 atoms): 332 to 365 s each on 8 vCPUs (AMD EPYC).", "single points in HSE06, DD-PBE0, HISS, with the search for lower states, in our DFT code, 6 runs (168 atoms): 42 to 97 s each on one H200.", "HSE06 saddle search and single point, in our DFT code, 3 runs (168 atoms): 29 to 47 s each on one H200.", "r²SCAN relaxation and single point, in our DFT code, 3 runs (168 atoms): 217 to 240 s each on 8 vCPUs (AMD EPYC).", "HSE06 relaxation and single point, in our DFT code, 3 runs (168 atoms): 22 to 33 s each on one H200.", "the whole cell's rough r²SCAN force constants, by finite differences, in our DFT code, 4 runs (168 atoms): 178 to 192 s each on one H200."]}